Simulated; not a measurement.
{"property": "how strain changes a point defect's energies", "host": "4H-SiC", "formula": "SiC", "defect": "Mg on a site of Si paired with S on a site of C", "symbol": "Mg_Si–S_C", "method": "Plane-wave PAW DFT, in a supercell of 400 sites with one k-point at Γ, Gaussian smearing of 0.01 eV and no symmetry, at 0 K and without vibrations, dispersion or spin–orbit coupling. Each charge starts from its own lowest site, structure and spin, which a search of many sites, rebonded shapes and random moves had found in r²SCAN and HSE06, without strain and with an older build. HSE06 relaxed the atoms to 0.005 eV/Å without strain, and to 0.01 at each strain of the series. DD-r²SCAN and r²SCAN each moved the atoms again, without strain. Each method has its own lattice and elastic constants, and its cutoff's middle is 390 eV in HSE06, 450 eV in DD-r²SCAN and 450 eV in r²SCAN. DD-r²SCAN is a dielectric-dependent global hybrid on r²SCAN, whose 15.1% of exact exchange is the inverse of r²SCAN's optical permittivity. G₀W₀ gives only the slope of the host's gap, on r²SCAN's orbitals and lattice and among 6×6×2 k-points. Each relaxed cell was searched for lower electronic states, with an open shell's net spin held. A strained one starts from the unstrained structure and magnetic order, so another form may come lower under strain. Dipoles come from the stress less the perfect supercell's, averaged over the defect's own symmetry. Charged formation energies have Kumagai and Oba's correction, with r²SCAN's static permittivity and its slope in the strain. Their dipoles take the band edge's own slope, in place of the program's estimated offset.", "known_error": "Against measurements, and as a share of their mean size, HSE06 missed the volumes of 12 dopants in Si, Ge, GaAs and diamond by 20% on average, the pressure shifts of 16 levels in Si, Ge, GaAs and InP by 19%, and the traceless dipoles of 6 defects in Si and diamond by 26%, with every clear sign right. Most of those levels' shifts are largely the band's own. No other host was checked, and so no oxide or nitride.", "definitions": "Strain and stress are positive in tension. The conventional cell's a lies along x and its b in the plane of x and y, and tensors are listed as xx, yy, zz, yz, xz and xy. The elastic dipole is minus the formation energy's slope in the strain, with the atoms' chemical potentials fixed. The relaxation volume is that energy's slope in the pressure, where 1 Å³ is 6.24 meV/GPa. It's the crystal's change of volume at a fixed number of sites. An atom's listed neighbours are only its nearest, and may leave out bonds that are over about a tenth longer. A charged defect's values depend on where its electrons go, and have the Fermi level tied to the valence band's top unless they name the conduction band. Where a strain splits either edge, dipoles and slopes take its mean, while the series takes the highest valence state and the lowest conduction one. Under biaxial strain the crystal is a film on the named plane with a free face, and under uniaxial stress a bar along the named direction with free sides, both by linear elasticity. Slopes are for the printed orientation under each equivalent plane or direction. The series takes at each sign the one that lowers the energy most, as if the defect could turn. Each charge is oriented and turned by itself, so the difference of two charges' printed slopes needn't be a level's. The values hold only for the printed form and its copies under the host's symmetry. Any form on an unlike site or along an unlike bond (basal instead of along c, or the reverse) wasn't strained, though it can lie close in energy and have slopes of the other sign.", "notes": [], "host_crystal": {"space_group": "P6_3mc", "a_b_c_Å": {"HSE06": [3.073, 3.073, 10.056], "DD-r²SCAN": [3.069, 3.069, 10.048], "r²SCAN": [3.078, 3.078, 10.077]}, "volume_per_atom_Å3": {"HSE06": 10.28, "DD-r²SCAN": 10.25, "r²SCAN": 10.33}, "bulk_modulus_GPa": {"HSE06": 233, "DD-r²SCAN": 235, "r²SCAN": 227}, "elastic_constants_in_HSE06_GPa": {"C11": 528, "C12": 115, "C13": 58, "C33": 577, "C44": 171, "C66": 207}, "band_gap_eV": {"HSE06": 3.15, "DD-r²SCAN": 3.51, "r²SCAN": 2.61}, "gap_under_pressure_meV_per_GPa": {"HSE06": 2.4, "DD-r²SCAN": 3.0, "r²SCAN": 2.2, "G₀W₀": 4.4}, "dipole_to_add_per_unit_charge_for_the_conduction_band_in_HSE06_eV": [-2.6, -2.6, 6.7, 0.0, 0.0, 0.0]}, "states": [{"charge": 1, "net_spin_μB": 1, "structure_in_HSE06": {"point_group_within_0.04_Å": "m", "in_words": "One Mg has 3 C at 2.02 to 2.10 Å, 1 S at 2.36 Å and 3 Si at 2.72 to 2.76 Å, and lies 0.53 Å from a site of Si, which in the perfect crystal has 4 neighbours at a mean 1.88 Å. One S has 3 Si at 2.16 to 2.17 Å and 1 Mg at 2.36 Å, and lies on a site of C, which in the perfect crystal has 4 neighbours at a mean 1.88 Å. The host's other largest moves are C by 0.32 Å. The largest moments, in μB, are 0.40 on C.", "nearest_atoms_Å": ["Mg 0.00 0.01 -1.18", "S 0.00 -0.01 1.18", "C -1.75 1.00 -1.35", "C 1.75 1.00 -1.35", "C 0.00 -2.08 -1.37", "Si 1.75 -1.00 1.96", "Si -1.75 -1.00 1.96", "Si 0.00 2.02 1.94", "Si -1.61 0.93 -3.18", "Si 1.61 0.93 -3.18", "Si 0.00 -1.83 -3.23"]}, "Bader_charges_and_volumes_in_HSE06": "Mg +1.64 e and 4.7 Å³; S -1.62 e and 20.8 Å³; the perfect host's C -2.87 e and 16.3 Å³; the perfect host's Si +2.87 e and 4.3 Å³", "elastic_dipole_eV": {"HSE06": [29.3, 23.5, 14.1, 0.0, 0.0, 0.0], "DD-r²SCAN": [29.9, 24.0, 13.7, -0.1, 0.0, 0.0], "r²SCAN": [29.4, 22.9, 13.8, 0.4, 0.0, 0.0]}, "relaxation_volume_Å3": {"HSE06": 15.3, "DD-r²SCAN": 15.3, "r²SCAN": 15.5}, "relaxation_volume_with_the_Fermi_level_at_the_conduction_band_Å3": {"HSE06": 15.7, "DD-r²SCAN": 15.8, "r²SCAN": 15.9}, "slopes_of_the_formation_energy": {"meV_per_%_of_biaxial_strain": {"(0 0 1)": {"HSE06": -500, "DD-r²SCAN": -514, "r²SCAN": -499}}, "meV_per_%_of_strain_under_uniaxial_stress": {"[1 0 0]": {"HSE06": -233, "DD-r²SCAN": -240, "r²SCAN": -238}, "[1 1 0], [0 1 0]": {"HSE06": -180, "DD-r²SCAN": -187, "r²SCAN": -180}}}}, {"charge": 0, "net_spin_μB": 0, "structure_in_HSE06": {"point_group_within_0.1_Å": "3m", "in_words": "One Mg has 3 C at 2.03 Å, 1 S at 2.34 Å and 3 Si at 2.73 Å, and lies 0.51 Å from a site of Si, which in the perfect crystal has 4 neighbours at a mean 1.88 Å. One S has 3 Si at 2.15 Å and 1 Mg at 2.34 Å, and lies on a site of C, which in the perfect crystal has 4 neighbours at a mean 1.88 Å.", "nearest_atoms_Å": ["Mg 0.00 0.00 -1.17", "S 0.00 0.00 1.17", "C -1.75 1.01 -1.37", "C 0.00 -2.02 -1.37", "C 1.75 1.01 -1.37", "Si 1.75 -1.01 1.93", "Si -1.75 -1.01 1.93", "Si 0.00 2.02 1.93", "Si 0.00 -1.84 -3.19", "Si -1.59 0.92 -3.19", "Si 1.59 0.92 -3.19"]}, "Bader_charges_and_volumes_in_HSE06": "Mg +1.64 e and 4.6 Å³; S -1.63 e and 20.6 Å³", "elastic_dipole_eV": {"HSE06": [26.0, 26.0, 15.4, 0.0, 0.0, 0.0], "DD-r²SCAN": [26.5, 26.5, 15.2, 0.0, 0.0, 0.0], "r²SCAN": [25.9, 25.9, 14.7, 0.0, 0.0, 0.0]}, "relaxation_volume_Å3": {"HSE06": 15.4, "DD-r²SCAN": 15.5, "r²SCAN": 15.6}, "slopes_of_the_formation_energy": {"meV_per_%_of_biaxial_strain": {"(0 0 1)": {"HSE06": -489, "DD-r²SCAN": -502, "r²SCAN": -491}}, "meV_per_%_of_strain_under_uniaxial_stress": {"[1 0 0], [1 1 0], [0 1 0]": {"HSE06": -193, "DD-r²SCAN": -200, "r²SCAN": -197}}}}], "levels": [{"transition": "(+1/0)", "above_the_valence_band_eV": {"HSE06": 0.47, "DD-r²SCAN": 0.62, "r²SCAN": 0.24}, "growth_of_its_distance_from_the_valence_band_meV_per_GPa": {"HSE06": 1, "DD-r²SCAN": 1, "r²SCAN": 1}, "growth_of_its_distance_from_the_conduction_band_meV_per_GPa": {"HSE06": 2, "DD-r²SCAN": 2, "r²SCAN": 2}}], "agreement_of_the_methods": "Each of the defect's volumes and slopes has 3 methods. Of the 8 that aren't close to zero, they agree on every sign, and their range is a median 3% of the largest size.", "series_in_HSE06": {"hydrostatic_pressure": {"volume_change_%": [-1.5, 0.0, 1.5], "pressure_GPa": [3.6, 0.0, -3.38], "band_gap_eV": [3.154, 3.146, 3.137], "charge_+1": {"change_in_formation_energy_meV": [336, 0, -331], "the_same_at_the_conduction_band_meV": [344, 0, -340], "mean_distance_from_Mg_to_its_3_nearest_C_Å": [2.032, 2.044, 2.057], "mean_distance_from_S_to_its_3_nearest_Si_Å": [2.151, 2.16, 2.17]}, "charge_0": {"change_in_formation_energy_meV": [339, 0, -333], "mean_distance_from_Mg_to_its_3_nearest_C_Å": [2.014, 2.026, 2.038], "mean_distance_from_S_to_its_3_nearest_Si_Å": [2.143, 2.152, 2.161]}, "(+1/0)_above_the_valence_band_eV": [0.468, 0.466, 0.463]}, "biaxial_strain_on_(0 0 1)": {"strain_%": [-2.0, -1.0, 0.0, 1.0, 2.0], "stress_GPa": [-13.71, -6.58, 0.0, 6.06, 11.62], "volume_change_per_unit_strain": 1.8, "band_gap_eV": [2.986, 3.073, 3.146, 3.145, 3.042], "rise_of_the_valence_top_beyond_its_mean_slope_meV": [14, 3, 0, 62, 158], "charge_+1": {"change_in_formation_energy_meV": [1010, 503, 0, -438, -843], "the_same_at_the_conduction_band_meV": [850, 430, 0, -439, -947], "mean_distance_from_Mg_to_its_3_nearest_C_Å": [2.002, 2.022, 2.044, 2.068, 2.091], "mean_distance_from_S_to_its_3_nearest_Si_Å": [2.128, 2.144, 2.16, 2.177, 2.194]}, "charge_0": {"change_in_formation_energy_meV": [986, 491, 0, -486, -967], "mean_distance_from_Mg_to_its_3_nearest_C_Å": [1.985, 2.005, 2.026, 2.047, 2.07], "mean_distance_from_S_to_its_3_nearest_Si_Å": [2.121, 2.136, 2.152, 2.168, 2.185]}, "(+1/0)_above_the_valence_band_eV": [0.441, 0.454, 0.466, 0.418, 0.341]}, "uniaxial_stress_along_[1 0 0]_unless_another_is_named": {"strain_%": [-1.0, 0.0, 1.0], "stress_GPa": [-5.12, 0.0, 4.87], "volume_change_per_unit_strain": 0.71, "band_gap_eV": [3.04, 3.146, 3.068], "rise_of_the_valence_top_beyond_its_mean_slope_meV": [55, 0, 50], "charge_+1": {"direction": ["[1 1 0]", null, "[1 0 0]"], "change_in_formation_energy_meV": [223, 0, -187], "the_same_at_the_conduction_band_meV": [117, 0, -265], "mean_distance_from_Mg_to_its_3_nearest_C_Å": [2.035, 2.044, 2.053], "mean_distance_from_S_to_its_3_nearest_Si_Å": [2.154, 2.16, 2.167]}, "charge_0": {"change_in_formation_energy_meV": [190, 0, -196], "mean_distance_from_Mg_to_its_3_nearest_C_Å": [2.018, 2.026, 2.034], "mean_distance_from_S_to_its_3_nearest_Si_Å": [2.145, 2.152, 2.158]}, "(+1/0)_above_the_valence_band_eV": [0.433, 0.466, 0.456]}}, "run_times": ["HSE06 relaxation and search for lower states of the perfect supercell, in the DFT code (400 atoms): 36 s on one H200.", "HSE06 relaxation and search for lower states, in the DFT code, 2 runs (400 atoms): 35 to 45 s each on one H100.", "HSE06 relaxations and searches for lower states under strain of the perfect supercell, in the DFT code, 3 runs (400 atoms): 63 to 113 s each on one H200.", "HSE06 relaxations and searches for lower states under strain of the perfect supercell, in the DFT code (400 atoms): 61 s on one H100.", "HSE06 relaxations and searches for lower states under strain, in the DFT code, 2 runs (400 atoms): 264 s each on one H100.", "DD-r²SCAN relaxation and search for lower states of the perfect supercell, in the DFT code (400 atoms): 45 s on one H100.", "DD-r²SCAN relaxation and search for lower states, in the DFT code, 2 runs (400 atoms): 44 to 61 s each on one H100.", "r²SCAN relaxation and search for lower states of the perfect supercell, in the DFT code (400 atoms): 122 s on 16 vCPUs (AMD EPYC).", "r²SCAN relaxation and search for lower states, in the DFT code, 2 runs (400 atoms): 210 to 309 s each on 16 vCPUs (AMD EPYC 9755, Intel Xeon 6975P-C)."]}